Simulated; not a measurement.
{"series": "Single impacts of Ar on hydroxylated monoclinic HfO₂(-111), with 2.3 terminal OH and 2.3 bridging OH per nm², along the normal, aimed at a point 0.1 Å from the highest Hf atom", "what_changes": "the impact's energy", "about": "These values are gathered from the members' own records, and the series may have further members that aren't given here. A pair of members is compared in the methods that have both. The methods disagree on it if two put it in opposite orders, each by more than any stated margin, and it's otherwise too close to tell if one is within that margin. Signs are counted likewise. A percentage is null where the mean size is within the margin. Agreement between methods doesn't show that they're right.", "quantities": [{"quantity": "the share of its energy that the projectile takes away, in %", "methods_and_checks": ["Each value is from one trajectory of a neutral atom into a slab at rest, by Born–Oppenheimer dynamics in VASP in the functional that is named. It hasn't been checked against measurements. The periodic cells are small, which can change what leaves and the damage. Such cells were tested against much larger ones with Ar, on a learned potential. Where either cell lost an atom off its top, both lost as many in about 70%. The counts of broken bonds differed by 28% of their mean. Bonds are judged by distance."], "members": [{"member": "25 eV", "note": "In r²SCAN: The Ar is reflected, and keeps 10.84 eV (43.4% of its energy). Nothing else leaves within 541 fs. No bond is left broken or new. Its own record lists a doubt.", "r²SCAN": 43.4}, {"member": "50 eV", "note": "In r²SCAN: The Ar is reflected, and keeps 21.24 eV (42.5% of its energy). Nothing else leaves within 476 fs. No bond is left broken or new. Its own record lists a doubt.", "r²SCAN": 42.5}]}, {"quantity": "the projectile's greatest depth beneath the host's highest atom, in Å", "methods_and_checks": ["Each value is from one trajectory of a neutral atom into a slab at rest, by Born–Oppenheimer dynamics in VASP in the functional that is named. It hasn't been checked against measurements."], "members": [{"member": "25 eV", "note": "Its own record lists a doubt.", "r²SCAN": 0.21}, {"member": "50 eV", "note": "Its own record lists a doubt.", "r²SCAN": 0.41}]}, {"quantity": "the greatest kinetic energy of any of the slab's atoms, in eV", "methods_and_checks": ["Each value is from one trajectory of a neutral atom into a slab at rest, by Born–Oppenheimer dynamics in VASP in the functional that is named. It hasn't been checked against measurements."], "members": [{"member": "25 eV", "note": "Its own record lists a doubt.", "r²SCAN": 11.18}, {"member": "50 eV", "note": "Its own record lists a doubt.", "r²SCAN": 24.97}]}, {"quantity": "the potential energy at the step with the greatest force on the projectile, in eV", "methods_and_checks": ["Single points in VASP on structures from one r²SCAN trajectory for each member, counted from the slab at rest and the projectile far away. All the methods share those structures, and what an impact leaves is partly chance, so their agreement doesn't make a jump between members a trend. No such energy has been checked against a measurement."], "members": [{"member": "25 eV", "note": "Its own record lists a doubt.", "r²SCAN": 20.35, "r²SCAN+rVV10": 20.16, "PBEsol": 19.6, "RPBE": 21.22}, {"member": "50 eV", "note": "Its own record lists a doubt.", "r²SCAN": 40.7, "r²SCAN+rVV10": 40.51, "PBEsol": 39.58, "RPBE": 41.57}], "agreement": {"margin": 0.2, "all methods": {"on_each_member's_sign": {"agree": 2, "disagree": 0}, "on_each_pair's_order": {"agree": 1, "disagree": 0}}, "r²SCAN+rVV10 against r²SCAN": {"on_each_member's_sign": {"agree": 2, "disagree": 0}, "on_each_pair's_order": {"agree": 1, "disagree": 0}, "mean_difference": -0.19, "mean_absolute_difference_as_percent_of_the_mean_size": 0.6, "mean_absolute_difference_in_changes_between_members_as_percent_of_their_mean_size": 0.0}, "PBEsol against r²SCAN": {"on_each_member's_sign": {"agree": 2, "disagree": 0}, "on_each_pair's_order": {"agree": 1, "disagree": 0}, "mean_difference": -0.935, "mean_absolute_difference_as_percent_of_the_mean_size": 3.1, "mean_absolute_difference_in_changes_between_members_as_percent_of_their_mean_size": 1.8}, "RPBE against r²SCAN": {"on_each_member's_sign": {"agree": 2, "disagree": 0}, "on_each_pair's_order": {"agree": 1, "disagree": 0}, "mean_difference": 0.87, "mean_absolute_difference_as_percent_of_the_mean_size": 2.9, "mean_absolute_difference_in_changes_between_members_as_percent_of_their_mean_size": 0.0}}}]}